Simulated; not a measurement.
{"material": "R-3m PdCoO₂(0001) on P4₂/mnm MnF₂(101)", "family": "metals on semiconductors and insulators", "design": {"substrate": "MnF2", "film": "PdCoO2", "fit": 1}, "method": "One abrupt interface between two stoichiometric slabs in vacuum, at 0 K, with the film strained to the substrate. Indices are on the axes of each space group's standard setting. Each crystal was relaxed beforehand in r²SCAN+rVV10 in VASP. The learned potential PET-MAD ranked its faces and endings, and with D3 chose the arrangement, and but for magnetic metals and some other magnets set the film's thinning and inner displacements and each slab's far face, which DFT holds as they are. r²SCAN+rVV10 in our DFT code (PAW, 480 eV, dipole correction) relaxed up to 6 Å on each side of the interface, and the same atoms of each slab alone, for up to three pairs of endings. The values are those of the pair with the highest work of separation less the cost of its two cuts, which is the potential's less what the bare slabs gain in DFT. Band edges are those of the unstrained bulk crystals in HSE06, plus any spin–orbit shift from r²SCAN in VASP, lined up by the atoms' potentials in each slab's middle, and followed to the interface along any field there.", "check_against_measurements": {"summary": "The barriers were compared with published measurements on 249 pairs, whatever face was measured and with a pair's two barriers related by its measured gap, and were 0.45 eV off for electrons and 0.53 for holes (root mean square), with the largest misses on wide gaps. Their differences between two substrates under one metal beat predicting none, though for electrons only narrowly without the gaps of over 5 eV, but those between two metals on one substrate didn't: they were 0.44 eV off against 0.38, though 70% of those measured at 0.2 eV or more had the right sign. The works were compared with those of 62 pairs, mostly from liquid drops on ceramics or glass and then raised by 28% (the median by which the solid metals' calculated surface energies exceed their liquids' measured surface tensions), and were 0.76 J/m² too high on average, most of all on nitrides, SiC and diamond, and their differences were worse than predicting none (1.04 against 0.54 J/m²). The dipole is unchecked. Where two metals' barriers were calculated to differ by 0.65 eV or more, the measured difference was typically a third of that, so a ranking of metals is the calculation's, and may not hold in real contacts. The 25 electron barriers that were calculated at 0.6 eV or less, with 1.5 eV or more for holes, were 0.5 eV too low on average. About a fifth of the library was added after this comparison: most of its magnets, ordered alloys and semimetals, every crystal of over 24 atoms, and those with Pr, Nd or a noble gas. Eleven electron barriers with those metals, seven of them Cr's, were then 0.77 eV off, or 0.43 without Cr on BN, which was 2.2 eV too low. Three more were stopped unfinished.", "properties": {"electron barrier": {"bar": "missed, with an error in a change of substrate of 0.63 eV, against a bar of 0.40 and 1.31 for predicting no change", "least_change_taken_as_resolved": "0.65 eV"}, "hole barrier": {"bar": "missed, with an error in a change of substrate of 0.80 eV, against a bar of 0.40 and 1.71 for predicting no change", "least_change_taken_as_resolved": "0.8 eV"}}, "failed": {"a barrier's change between two metals on one substrate": "an error of 0.44 eV, against a bar of 0.40 and 0.38 for predicting no change", "work of separation": "an error in a change of 1.04 J/m², against a bar of 0.45 and 0.54 for predicting no change"}}, "known_limit": "Against measurements of liquid metals on crystals with a gap, this method's works of separation did worse than predicting no change. They are those of ideal, clean faces, and can be many times the measured ones, above all on diamond, SiC and nitrides.", "warnings": ["HSE06 can miss a magnet's gap by over 1 eV. It makes those of iron(III)'s and chromium(III)'s oxides too wide, and those of manganese(II)'s compounds too narrow.", "Nothing tests how far the two crystals would react in time, or whether this interface could be grown. Other faces, endings or oxygen contents can give very different values."], "substrate": {"formula": "MnF2", "space_group": "P4_2/mnm", "lattice_lengths_A": [4.835, 4.835, 3.29], "face": "(101)", "cells_in_the_ending": 1, "outer_planes_before_relaxing": "F₂, Mn₂ at 0.8 Å, F₂ at 1.7 Å, F₂ at 2.7 Å", "on_the_relaxed_bare_face": "each element's outermost atom lies at a depth of 0.0 Å for F and 0.8 Å for Mn", "space_group_note": "The group is that without the spins. The cell was relaxed in a magnetic order of lower symmetry.", "hse06_gap_eV": 4.82, "r2scan_rvv10_gap_without_spin_orbit_coupling_eV": 2.88, "spin_orbit_coupling_included": false, "bare_ionisation_energy_eV": 7.1, "bare_electron_affinity_eV": 2.28}, "film": {"formula": "PdCoO2", "space_group": "R-3m", "lattice_lengths_A": [2.817, 2.817, 17.74], "face": "(0001)", "cells_in_the_ending": 1, "outer_planes_before_relaxing": "Pd, O at 2.0 Å, Co at 3.0 Å", "on_the_relaxed_bare_face": "each element's outermost atom lies at a depth of 0.0 Å for Pd, 2.0 Å for O and 3.0 Å for Co", "note": "The lattice lengths are the unstrained crystal's, and the bare levels the strained film's.", "bare_work_function_eV": 4.41}, "fit": "4 cells of PdCoO₂(0001) on 1 of MnF₂(101), with [10-10] along [010], in 28.3 Å² and 74 atoms; the film is strained by +3.8% and −0.9% in the plane and −0.3% along its normal", "values": {"electron_barrier_eV": 2.37, "hole_barrier_eV": 2.45, "work_of_separation_J_per_m2": 1.88, "shortest_distance_across_A": 2.08, "interface_dipole_eV": -0.24}, "standard_errors": {}, "definitions": {"electron_barrier_eV": "The substrate's conduction edge less the Fermi level.", "hole_barrier_eV": "The Fermi level less the substrate's valence edge.", "work_of_separation_J_per_m2": "The energy to part the interface into two relaxed slabs, with the film still strained.", "shortest_distance_across_A": "The shortest distance between an atom of the substrate and one of the film.", "interface_dipole_eV": "How far joining raises the film's levels against the substrate's, from where a common vacuum level puts them."}, "search": ["the learned potential PET-MAD, with D3's dispersion, relaxed 32 placings of 2 pairs of endings, and has a work of separation of 1.72 J/m² for this one", "MnF₂ ends, before relaxing and in one cell of its face, in F₂, Mn₂ at 0.8 Å, F₂ at 1.7 Å, F₂ at 2.7 Å", "PdCoO₂ ends, before relaxing and in one cell of its face, in Pd, O at 2.0 Å, Co at 3.0 Å", "the potential has no spin, and was given Zn in place of Mn", "in the search, magnetic MnF₂ kept its bulk's structure throughout"], "other_endings": [], "bonding": "shortest distance across 2.08 Å (Pd–F, the film's atom first); contacts within 1.17 times their covalent radii and 0.7 Å of both atoms' shortest: Pd–F 7.1 per nm² at 2.08 Å, Pd–Mn 7.1 per nm² at 2.62–2.63 Å", "magnetism": ["bulk MnF₂ is antiferromagnetic, with 4.6 µB on Mn, which came lowest from 7 collinear starts in VASP's r²SCAN before it was relaxed, by 15 meV for each magnetic atom; longer and non-collinear orders weren't tried, and the real crystal's may differ", "in our DFT code's spheres, which differ from VASP's, its magnetic atoms nearest the interface have 3.9 µB on Mn, against 4.1 µB on Mn at the bare face; inside the slab they have 4.2 µB on Mn", "MnF₂'s cells are counted as magnetic ones, and its slab's moments needn't cancel", "with spins started as in the bulk, the joined cell has 1.7 µB, and its parts 0.0"], "moments_of_the_structures_atoms_bohr_magnetons": [0.0, -0.0, 4.17, -4.17, -0.03, 0.03, -0.03, 0.03, 4.2, -4.2, -0.03, 0.03, -0.03, 0.03, 4.2, -4.2, -0.03, 0.03, -0.03, 0.03, 4.2, -4.2, -0.03, 0.03, -0.03, 0.03, 4.2, -4.2, -0.03, 0.03, -0.03, 0.03, 4.2, -4.2, -0.02, 0.02, -0.02, 0.02, 3.92, -3.92, -0.0, 0.0, 0.12, 0.27, 0.01, -0.0, 0.0, 0.0, 0.1, 0.18, 0.12, 0.27, 0.01, -0.0, 0.0, 0.0, -0.1, -0.18, 0.12, 0.27, 0.01, -0.0, -0.0, -0.03, 0.0, -0.0, 0.12, 0.27, 0.01, -0.0, 0.0, 0.02, 0.0, 0.01], "structure": {"cell_A": [[4.835, 0.0, 0.0], [0.0, 5.848, 0.0], [0.0, 0.0, 43.2]], "symbols": "F F Mn Mn F F F F Mn Mn F F F F Mn Mn F F F F Mn Mn F F F F Mn Mn F F F F Mn Mn F F F F Mn Mn F F O Co O Pd O Co O Pd O Co O Pd O Co O Pd O Co O Pd O Co O Pd O Co O Pd O Co O Pd", "substrate_atoms": 42, "positions_from_the_learned_potential_A": [[1.47, 4.04, 6.79], [0.95, 1.11, 6.79], [4.84, 5.25, 7.62], [2.42, 2.33, 7.62], [3.37, 0.62, 8.44], [3.89, 3.55, 8.44], [1.47, 2.19, 9.51], [0.95, 5.11, 9.51], [4.84, 3.4, 10.34], [2.42, 0.48, 10.34], [3.37, 4.62, 11.16], [3.89, 1.69, 11.16], [1.47, 0.34, 12.23], [0.95, 3.26, 12.23], [0.0, 1.55, 13.06], [2.42, 4.48, 13.06], [3.37, 2.77, 13.88], [3.89, 5.69, 13.88], [1.47, 4.34, 14.95], [0.95, 1.41, 14.95], [0.0, 5.55, 15.78], [2.42, 2.63, 15.78], [3.37, 0.92, 16.6], [3.89, 3.84, 16.6], [1.47, 2.49, 17.67], [0.95, 5.41, 17.67], [0.0, 3.7, 18.5], [2.42, 0.78, 18.5], [3.37, 4.92, 19.32], [3.89, 1.99, 19.32], [1.47, 0.64, 20.39], [0.95, 3.56, 20.39], [0.0, 1.85, 21.22], [2.42, 4.77, 21.22], [3.37, 3.07, 22.04], [3.89, 0.14, 22.04], [1.47, 4.63, 23.11], [0.95, 1.71, 23.11], [0.0, 0.0, 23.94], [2.42, 2.92, 23.94], [3.37, 1.22, 24.76], [3.89, 4.14, 24.76], [0.44, 4.25, 36.41], [1.23, 2.79, 35.56], [2.02, 1.33, 34.59], [2.03, 1.32, 32.62], [2.04, 1.32, 30.62], [0.41, 4.25, 29.68], [1.19, 2.78, 28.75], [1.27, 2.8, 26.58], [0.44, 1.33, 36.41], [1.23, 5.71, 35.56], [2.02, 4.25, 34.59], [2.03, 4.25, 32.62], [2.04, 4.25, 30.62], [0.41, 1.32, 29.68], [1.19, 5.71, 28.75], [1.13, 5.72, 26.58], [2.86, 5.71, 36.41], [3.65, 4.25, 35.56], [4.44, 2.79, 34.59], [4.45, 2.78, 32.62], [4.45, 2.79, 30.62], [2.82, 5.71, 29.68], [3.6, 4.25, 28.75], [3.66, 4.22, 26.79], [2.86, 2.79, 36.41], [3.65, 1.33, 35.56], [4.44, 5.71, 34.59], [4.45, 5.71, 32.62], [4.46, 5.71, 30.62], [2.81, 2.78, 29.68], [3.61, 1.32, 28.75], [3.57, 1.29, 26.79]], "relaxed_positions_A": [[1.47, 4.04, 6.79], [0.95, 1.11, 6.79], [4.84, 5.25, 7.62], [2.42, 2.33, 7.62], [3.37, 0.62, 8.44], [3.89, 3.55, 8.44], [1.47, 2.19, 9.51], [0.95, 5.11, 9.51], [4.84, 3.4, 10.34], [2.42, 0.48, 10.34], [3.37, 4.62, 11.16], [3.89, 1.69, 11.16], [1.47, 0.34, 12.23], [0.95, 3.26, 12.23], [0.0, 1.55, 13.06], [2.42, 4.48, 13.06], [3.37, 2.77, 13.88], [3.89, 5.69, 13.88], [1.47, 4.34, 14.95], [0.95, 1.41, 14.95], [0.0, 5.55, 15.78], [2.42, 2.63, 15.78], [3.37, 0.92, 16.6], [3.89, 3.84, 16.6], [1.47, 2.49, 17.67], [0.95, 5.41, 17.67], [0.0, 3.7, 18.5], [2.42, 0.78, 18.5], [3.37, 4.92, 19.32], [3.89, 1.99, 19.32], [1.49, 0.64, 20.41], [0.93, 3.56, 20.41], [-0.04, 1.84, 21.22], [2.45, 4.76, 21.22], [3.28, 3.0, 22.05], [3.97, 0.08, 22.05], [1.43, 4.62, 23.08], [0.98, 1.7, 23.08], [0.14, 0.02, 23.98], [2.28, 2.95, 23.97], [3.47, 1.33, 24.43], [3.78, 4.25, 24.43], [0.44, 4.3, 36.16], [1.23, 2.83, 35.31], [2.02, 1.37, 34.34], [2.03, 1.37, 32.37], [2.04, 1.37, 30.37], [0.41, 4.29, 29.43], [1.19, 2.83, 28.5], [1.27, 2.87, 26.4], [0.44, 1.37, 36.16], [1.23, 5.76, 35.31], [2.02, 4.3, 34.34], [2.03, 4.29, 32.37], [2.04, 4.29, 30.37], [0.41, 1.37, 29.43], [1.2, 5.75, 28.5], [1.15, 5.79, 26.4], [2.86, 5.76, 36.16], [3.65, 4.3, 35.31], [4.44, 2.83, 34.34], [4.45, 2.83, 32.37], [4.45, 2.83, 30.37], [2.82, 5.76, 29.43], [3.61, 4.3, 28.48], [3.66, 4.29, 26.51], [2.86, 2.83, 36.16], [3.65, 1.37, 35.31], [4.44, 5.76, 34.34], [4.45, 5.76, 32.37], [4.46, 5.76, 30.37], [2.82, 2.83, 29.43], [3.61, 1.37, 28.48], [3.59, 1.36, 26.51]], "largest_force_eV_per_A": 0.029}, "run_times": ["structure search with the learned potential PET-MAD and D3 (74 atoms): 91 s on 16 vCPUs (AMD EPYC).", "r²SCAN+rVV10 potentials and edges of a bulk crystal in our DFT code (6 atoms): 6 s on 16 vCPUs (AMD EPYC).", "HSE06 band edges of a bulk crystal in our DFT code (6 atoms): 20 s on 16 vCPUs (Intel Xeon).", "r²SCAN+rVV10 relaxation of a slab in our DFT code, 3 runs (32 to 74 atoms): 73 to 1,627 s each on 16 vCPUs (AMD EPYC, Intel Xeon).", "r²SCAN+rVV10 single point of a slab in our DFT code, 3 runs (32 to 74 atoms): 51 to 508 s each on 16 vCPUs (AMD EPYC, Intel Xeon)."]}